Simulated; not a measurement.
{"series": "Single impacts of Ar at 25 eV on bare W(110), after adding 14.2 F per nm², along the normal", "what_changes": "the aim", "about": "These values are gathered from the members' own records, and the series may have further members that aren't given here. A pair of members is compared in the methods that have both. The methods disagree on it if two put it in opposite orders, each by more than any stated margin, and it's otherwise too close to tell if one is within that margin. Signs are counted likewise. A percentage is null where the mean size is within the margin. Agreement between methods doesn't show that they're right.", "quantities": [{"quantity": "the share of its energy that the projectile takes away, in %", "methods_and_checks": ["Each value is from one trajectory of a neutral atom into a slab at rest, by Born–Oppenheimer dynamics in VASP in the functional that is named. It hasn't been checked against measurements. The periodic cells are small, which can change what leaves and the damage. Such cells were tested against much larger ones with Ar, on a learned potential. Where either cell lost an atom off its top, both lost as many in about 70%. The counts of broken bonds differed by 28% of their mean. Bonds are judged by distance."], "members": [{"member": "a point 0.1 Å from the highest W atom", "note": "In r²SCAN: The Ar is reflected, and keeps 2.42 eV (9.7% of its energy). Knocked off the top: F and F. Once relaxed, atoms of the slab that have moved by over 1 Å: none. The furthest move is 0.53 Å. Bonds between its remaining atoms that are broken: 1 W–F. New ones: none.", "r²SCAN": 9.7}, {"member": "a point 0.1 Å from the highest atom, which is F", "note": "In r²SCAN: The Ar is reflected, and keeps 1.38 eV (5.5% of its energy). Nothing else leaves within 371 fs. No bond is left broken or new.", "r²SCAN": 5.5}, {"member": "a point 0.1 Å from the middle of the widest gap between the top atoms", "note": "In r²SCAN: The Ar is reflected, and keeps 8.98 eV (35.9% of its energy). Nothing else leaves within 162 fs. Once relaxed, atoms of the slab that have moved by over 1 Å: 1 F (it began 1.6 Å above the host's top). The furthest move is 1.13 Å. Bonds between its remaining atoms that are broken: 1 W–F. New ones: 1 W–F (2.16 Å).", "r²SCAN": 35.9}, {"member": "point 1 of an evenly scattered sequence", "note": "In r²SCAN: The Ar is reflected, and keeps 5.25 eV (21.0% of its energy). Nothing else leaves within 537 fs. No bond is left broken or new.", "r²SCAN": 21.0}, {"member": "point 2 of an evenly scattered sequence", "note": "In r²SCAN: The Ar is reflected, and keeps 2.61 eV (10.4% of its energy). Nothing else leaves within 464 fs. Once relaxed, atoms of the slab that have moved by over 1 Å: 5 F (the deepest began 1.3 Å above the host's top). The furthest move is 3.40 Å. Bonds between its remaining atoms that are broken: 9 W–F. New ones: 3 W–F (1.90 to 2.27 Å).", "r²SCAN": 10.4}]}, {"quantity": "the projectile's greatest depth beneath the host's highest atom, in Å", "methods_and_checks": ["Each value is from one trajectory of a neutral atom into a slab at rest, by Born–Oppenheimer dynamics in VASP in the functional that is named. It hasn't been checked against measurements."], "members": [{"member": "a point 0.1 Å from the highest W atom", "r²SCAN": -1.75}, {"member": "a point 0.1 Å from the highest atom, which is F", "r²SCAN": -2.31}, {"member": "a point 0.1 Å from the middle of the widest gap between the top atoms", "r²SCAN": -1.17}, {"member": "point 1 of an evenly scattered sequence", "r²SCAN": -0.92}, {"member": "point 2 of an evenly scattered sequence", "r²SCAN": -1.38}]}, {"quantity": "the greatest kinetic energy of any of the slab's atoms, in eV", "methods_and_checks": ["Each value is from one trajectory of a neutral atom into a slab at rest, by Born–Oppenheimer dynamics in VASP in the functional that is named. It hasn't been checked against measurements."], "members": [{"member": "a point 0.1 Å from the highest W atom", "r²SCAN": 5.07}, {"member": "a point 0.1 Å from the highest atom, which is F", "r²SCAN": 9.29}, {"member": "a point 0.1 Å from the middle of the widest gap between the top atoms", "r²SCAN": 5.95}, {"member": "point 1 of an evenly scattered sequence", "r²SCAN": 5.22}, {"member": "point 2 of an evenly scattered sequence", "r²SCAN": 5.14}]}, {"quantity": "the potential energy at the step with the greatest force on the projectile, in eV", "methods_and_checks": ["Single points in VASP on structures from one r²SCAN trajectory for each member, counted from the slab at rest and the projectile far away. All the methods share those structures, and what an impact leaves is partly chance, so their agreement doesn't make a jump between members a trend. No such energy has been checked against a measurement."], "members": [{"member": "a point 0.1 Å from the highest W atom", "r²SCAN": 14.26, "r²SCAN+rVV10": 14.02, "PBEsol": 13.39, "RPBE": 15.3}, {"member": "a point 0.1 Å from the highest atom, which is F", "r²SCAN": 10.82, "r²SCAN+rVV10": 10.63, "PBEsol": 10.24, "RPBE": 11.33}, {"member": "a point 0.1 Å from the middle of the widest gap between the top atoms", "r²SCAN": 16.74, "r²SCAN+rVV10": 16.46, "PBEsol": 15.83, "RPBE": 17.98}, {"member": "point 1 of an evenly scattered sequence", "r²SCAN": 14.95, "r²SCAN+rVV10": 14.65, "PBEsol": 13.82, "RPBE": 16.1}, {"member": "point 2 of an evenly scattered sequence", "r²SCAN": 8.48, "r²SCAN+rVV10": 8.24, "PBEsol": 7.86, "RPBE": 9.13}], "agreement": {"margin": 0.2, "all methods": {"on_each_member's_sign": {"agree": 5, "disagree": 0}, "on_each_pair's_order": {"agree": 10, "disagree": 0}}, "r²SCAN+rVV10 against r²SCAN": {"on_each_member's_sign": {"agree": 5, "disagree": 0}, "on_each_pair's_order": {"agree": 10, "disagree": 0}, "mean_difference": -0.25, "mean_absolute_difference_as_percent_of_the_mean_size": 1.9, "mean_absolute_difference_in_changes_between_members_as_percent_of_their_mean_size": 1.3}, "PBEsol against r²SCAN": {"on_each_member's_sign": {"agree": 5, "disagree": 0}, "on_each_pair's_order": {"agree": 10, "disagree": 0}, "mean_difference": -0.822, "mean_absolute_difference_as_percent_of_the_mean_size": 6.3, "mean_absolute_difference_in_changes_between_members_as_percent_of_their_mean_size": 6.7}, "RPBE against r²SCAN": {"on_each_member's_sign": {"agree": 5, "disagree": 0}, "on_each_pair's_order": {"agree": 10, "disagree": 0}, "mean_difference": 0.918, "mean_absolute_difference_as_percent_of_the_mean_size": 7.0, "mean_absolute_difference_in_changes_between_members_as_percent_of_their_mean_size": 9.5}}}, {"quantity": "the lasting energy of the relaxed slab and of all that left it, in eV", "methods_and_checks": ["Single points in VASP on structures from one r²SCAN trajectory for each member, counted from the slab at rest and the projectile far away. All the methods share those structures, and what an impact leaves is partly chance, so their agreement doesn't make a jump between members a trend. No such energy has been checked against a measurement. The periodic cells are small, which can change what leaves and the damage. Such cells were tested against much larger ones with Ar, on a learned potential. Where either cell lost an atom off its top, both lost as many in about 70%. The counts of broken bonds differed by 28% of their mean. Bonds are judged by distance."], "members": [{"member": "a point 0.1 Å from the highest W atom", "note": "One k-point couples the damage to its periodic images, so each method's value includes -0.15 eV, by which a shifted 2×2 mesh changes r²SCAN's on the same structures.", "r²SCAN": 9.81, "r²SCAN+rVV10": 10.05, "PBEsol": 10.22, "RPBE": 8.45}, {"member": "a point 0.1 Å from the highest atom, which is F", "note": "No bond is left broken or new."}, {"member": "a point 0.1 Å from the middle of the widest gap between the top atoms", "note": "One k-point couples the damage to its periodic images, so each method's value includes -0.04 eV, by which a shifted 2×2 mesh changes r²SCAN's on the same structures.", "r²SCAN": 0.64, "r²SCAN+rVV10": 0.63, "PBEsol": 0.5, "RPBE": 0.51}, {"member": "point 1 of an evenly scattered sequence", "note": "No bond is left broken or new."}, {"member": "point 2 of an evenly scattered sequence", "note": "One k-point couples the damage to its periodic images, so each method's value includes +0.02 eV, by which a shifted 2×2 mesh changes r²SCAN's on the same structures.", "r²SCAN": 2.0, "r²SCAN+rVV10": 1.99, "PBEsol": 1.65, "RPBE": 1.43}], "agreement": {"margin": 0.3, "all methods": {"on_each_member's_sign": {"agree": 3, "disagree": 0}, "on_each_pair's_order": {"agree": 3, "disagree": 0}}, "r²SCAN+rVV10 against r²SCAN": {"on_each_member's_sign": {"agree": 3, "disagree": 0}, "on_each_pair's_order": {"agree": 3, "disagree": 0}, "mean_difference": 0.0733, "mean_absolute_difference_as_percent_of_the_mean_size": 2.1, "mean_absolute_difference_in_changes_between_members_as_percent_of_their_mean_size": 2.7}, "PBEsol against r²SCAN": {"on_each_member's_sign": {"agree": 3, "disagree": 0}, "on_each_pair's_order": {"agree": 3, "disagree": 0}, "mean_difference": -0.0267, "mean_absolute_difference_as_percent_of_the_mean_size": 7.2, "mean_absolute_difference_in_changes_between_members_as_percent_of_their_mean_size": 8.3}, "RPBE against r²SCAN": {"on_each_member's_sign": {"agree": 3, "disagree": 0}, "on_each_pair's_order": {"agree": 3, "disagree": 0}, "mean_difference": -0.687, "mean_absolute_difference_as_percent_of_the_mean_size": 16.5, "mean_absolute_difference_in_changes_between_members_as_percent_of_their_mean_size": 13.4}}}]}